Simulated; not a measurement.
{"material": "Fm-3m HgF₂(111) on P6₃/mmc InGaO₃(0001)", "family": "junctions of semiconductors and insulators", "design": {"substrate": "InGaO3", "film": "HgF2", "fit": 1}, "method": "One abrupt interface between two stoichiometric slabs in vacuum, at 0 K, with the film strained to the substrate. Indices are on the axes of each space group's standard setting. Each crystal was relaxed beforehand in r²SCAN+rVV10 in VASP. The learned potential PET-MAD ranked its faces and endings, and with D3 chose the arrangement, and but for magnetic metals and some other magnets set the film's thinning and inner displacements and each slab's far face, which DFT holds as they are. r²SCAN+rVV10 in our DFT code (PAW, 480 eV, dipole correction) relaxed up to 6 Å on each side of the interface, and the same atoms of each slab alone, for up to three pairs of endings. The values are those of the pair with the highest work of separation less the cost of its two cuts, which is the potential's less what the bare slabs gain in DFT. Band edges are those of the unstrained bulk crystals in HSE06, plus any spin–orbit shift from r²SCAN in VASP, lined up by the atoms' potentials in each slab's middle, and followed to the interface along any field there.", "check_against_measurements": {"summary": "The valence offsets were compared with published measurements on 103 pairs, whatever face was measured, and the conduction offsets on 40, many of them derived from measured gaps. They were 0.91 and 0.93 eV off (root mean square). Half of the valence offsets were within 0.38 eV, but 19 missed by over 1 eV, and the worst by 3.9 eV. Sorted afterwards, those with a face that is said to be made neutral by a partly filled plane, or with a warning of a field, did no better than predicting no change, and those with a gap of over 6 eV were about 1.2 eV off. The work and the dipole are unchecked. About a fifth of the library was added after this comparison: most of its magnets, ordered alloys and semimetals, every crystal of over 24 atoms, and those with Pr, Nd or a noble gas.", "properties": {"valence offset": {"bar": "missed, with a mean error in a change of 0.92 eV, against a bar of 0.35 and 1.76 for predicting no change", "least_change_taken_as_resolved": "0.95 eV"}, "conduction offset": {"bar": "missed, with a mean error in a change of 0.70 eV, against a bar of 0.35 and 1.42 for predicting no change", "least_change_taken_as_resolved": "0.95 eV"}}}, "known_limit": "Our DFT code often warns that a k-mesh, which is shifted off Γ, lacks the crystal's symmetry. For 107 bulk crystals with that warning, the HSE06 gaps were within 0.1 eV of VASP's. Its effect on the slabs is untested.", "warnings": ["Nothing tests how far the two crystals would react in time, or whether this interface could be grown. Other faces, endings or oxygen contents can give very different values."], "caution": "Some of these results are doubtful; see the notes after them.", "substrate": {"formula": "InGaO3", "space_group": "P6_3/mmc", "lattice_lengths_A": [3.322, 3.322, 12.027], "face": "(0001)", "cells_in_the_ending": 2, "outer_planes_before_relaxing": "GaO, O₂ at 2.0 Å", "on_the_relaxed_bare_face": "each element's outermost atom lies at a depth of 0.0 Å for O, 0.7 Å for Ga and 3.5 Å for In", "hse06_gap_eV": 3.3, "r2scan_rvv10_gap_without_spin_orbit_coupling_eV": 2.19, "spin_orbit_coupling_included": true, "bare_ionisation_energy_eV": 8.01, "bare_electron_affinity_eV": 4.71}, "film": {"formula": "HgF2", "space_group": "Fm-3m", "lattice_lengths_A": [5.54, 5.54, 5.54], "face": "(111)", "cells_in_the_ending": 1, "outer_planes_before_relaxing": "F, Hg at 0.8 Å, F at 1.6 Å", "on_the_relaxed_bare_face": "each element's outermost atom lies at a depth of 0.0 Å for F and 0.8 Å for Hg", "note": "The lattice lengths are the unstrained crystal's, and the bare levels the strained film's.", "hse06_gap_eV": 2.48, "r2scan_rvv10_gap_without_spin_orbit_coupling_eV": 1.44, "spin_orbit_coupling_included": true, "bare_ionisation_energy_eV": 8.93, "bare_electron_affinity_eV": 6.44}, "fit": "3 cells of HgF₂(111) on 4 of InGaO₃(0001), with [11-2] along [11-20], in 38.2 Å² and 123 atoms; the film is strained by −2.1% and −2.1% in the plane and +3.5% along its normal", "values": {"valence_offset_eV": -1.14, "conduction_offset_eV": -1.95, "work_of_separation_J_per_m2": 1.28, "shortest_distance_across_A": 1.84, "interface_dipole_eV": -0.22, "alignment": "staggered (type II), with the lower conduction edge in HgF₂ and the higher valence edge in InGaO₃"}, "standard_errors": {}, "definitions": {"valence_offset_eV": "The film's valence edge less the substrate's.", "conduction_offset_eV": "The film's conduction edge less the substrate's.", "work_of_separation_J_per_m2": "The energy to part the interface into two relaxed slabs, with the film still strained.", "shortest_distance_across_A": "The shortest distance between an atom of the substrate and one of the film.", "interface_dipole_eV": "How far joining raises the film's levels against the substrate's, from where a common vacuum level puts them."}, "search": ["the learned potential PET-MAD, with D3's dispersion, relaxed 32 placings, and has a work of separation of 1.32 J/m² for this one", "InGaO₃(0001) is made neutral by a partly filled outer plane, and ends, before relaxing and in 2 cells of its face, in GaO, O₂ at 2.0 Å", "HgF₂ ends, before relaxing and in one cell of its face, in F, Hg at 0.8 Å, F at 1.6 Å"], "other_endings": [], "bonding": "shortest distance across 1.84 Å (F–Ga, the film's atom first); contacts within 1.17 times their covalent radii and 0.7 Å of both atoms' shortest: F–Ga 5.2 per nm² at 1.84–1.85 Å, Hg–O 5.2 per nm² at 2.08–2.19 Å", "structure": {"cell_A": [[-6.643, 0.0, 0.0], [3.322, -5.753, 0.0], [0.0, 0.0, 56.0]], "symbols": "Ga O O O In In O O Ga O Ga O O O In In O O Ga O Ga O O O In In O O O Ga Ga O O O In In O O Ga O Ga O O O In In O O Ga O Ga O O O In In O O O Ga F Hg F F Hg F F Hg F F Hg F F Hg F F Hg F F Hg F F Hg F F Hg F F Hg F F Hg F F Hg F F Hg F F Hg F F Hg F F Hg F F Hg F F Hg F F Hg F F Hg F F Hg F", "substrate_atoms": 60, "positions_from_the_learned_potential_A": [[-1.29, -4.58, 7.74], [-2.06, -3.11, 7.04], [-0.04, -1.94, 9.61], [-1.62, -4.77, 9.53], [1.62, -2.9, 10.56], [-1.63, -2.86, 10.72], [-1.67, -0.96, 11.73], [-3.31, -3.83, 11.65], [-1.66, -0.96, 13.64], [1.66, -2.88, 13.64], [-3.32, -3.84, 13.64], [-1.66, -2.88, 13.64], [-1.66, -0.96, 15.6], [-3.32, -3.84, 15.6], [1.66, -2.88, 16.65], [-1.66, -2.88, 16.65], [-0.0, -1.92, 17.7], [-1.66, -4.79, 17.7], [-0.0, -1.92, 19.66], [1.66, -2.88, 19.66], [-1.66, -4.79, 19.66], [-1.66, -2.88, 19.66], [0.02, -1.9, 21.57], [-1.68, -4.81, 21.65], [1.63, -2.9, 22.59], [-1.62, -2.86, 22.73], [-1.64, -0.94, 23.66], [-3.35, -3.85, 23.78], [-4.86, -2.81, 26.2], [-3.51, -3.93, 25.58], [-2.95, -1.71, 7.74], [-3.72, -0.23, 7.04], [1.62, -4.82, 9.61], [-3.28, -1.89, 9.53], [-0.04, -0.02, 10.56], [0.03, -5.73, 10.72], [-0.01, -3.84, 11.73], [-4.97, -0.95, 11.65], [-0.0, -3.84, 13.64], [0.0, 0.0, 13.64], [-4.98, -0.96, 13.64], [-3.32, 0.0, 13.64], [-0.0, -3.84, 15.6], [-4.98, -0.96, 15.6], [0.0, 0.0, 16.65], [-3.32, 0.0, 16.65], [1.66, -4.79, 17.7], [-3.32, -1.92, 17.7], [1.66, -4.79, 19.66], [0.0, 0.0, 19.66], [-3.32, -1.92, 19.66], [-3.32, 0.0, 19.66], [1.69, -4.79, 21.57], [-3.34, -1.94, 21.64], [-0.03, -0.02, 22.61], [0.04, -5.73, 22.72], [0.03, -3.82, 23.66], [-5.0, -0.97, 23.78], [-3.26, -5.72, 26.12], [-5.15, -1.08, 25.59], [-3.25, -4.36, 48.96], [-1.04, -0.53, 48.14], [-5.47, -0.53, 47.3], [-1.04, -0.53, 45.64], [-5.47, -0.53, 44.82], [-3.25, -4.37, 43.99], [-5.46, -0.53, 42.35], [-3.25, -4.37, 41.51], [-1.04, -0.53, 40.67], [-3.25, -4.37, 39.03], [-1.04, -0.53, 38.2], [-5.47, -0.53, 37.36], [-1.03, -0.53, 35.72], [-5.47, -0.53, 34.89], [-3.25, -4.37, 34.05], [-5.4, -0.56, 32.39], [-3.26, -4.4, 31.59], [-1.06, -0.48, 30.9], [-3.1, -4.56, 28.81], [-1.28, -0.72, 27.53], [-3.82, -0.23, 26.52], [-3.25, -0.53, 48.96], [-4.36, -2.45, 48.14], [-2.15, -2.45, 47.3], [-4.36, -2.45, 45.64], [-2.15, -2.45, 44.82], [-3.25, -0.53, 43.99], [-2.14, -2.45, 42.35], [-3.25, -0.53, 41.51], [-4.36, -2.45, 40.67], [-3.25, -0.53, 39.03], [-4.36, -2.45, 38.2], [-2.14, -2.45, 37.36], [-4.36, -2.45, 35.72], [-2.14, -2.45, 34.89], [-3.25, -0.53, 34.05], [-2.18, -2.51, 32.37], [-3.21, -0.53, 31.61], [-4.38, -2.46, 30.69], [-2.58, -1.6, 28.91], [-4.48, -2.62, 28.39], [-2.05, -3.13, 26.38], [0.07, -2.45, 48.96], [-1.04, -4.37, 48.14], [1.18, -4.37, 47.3], [-1.04, -4.37, 45.64], [1.18, -4.37, 44.82], [0.07, -2.45, 43.99], [1.18, -4.37, 42.35], [0.07, -2.45, 41.51], [-1.04, -4.37, 40.67], [0.07, -2.45, 39.03], [-1.04, -4.37, 38.2], [1.18, -4.37, 37.36], [-1.03, -4.37, 35.72], [1.18, -4.37, 34.89], [0.07, -2.45, 34.05], [1.15, -4.29, 32.4], [0.04, -2.42, 31.55], [-1.03, -4.42, 30.75], [0.01, -2.18, 28.96], [-1.08, -4.26, 28.33], [0.96, -4.65, 28.57]], "relaxed_positions_A": [[-1.29, -4.58, 7.74], [-2.06, -3.11, 7.04], [-0.04, -1.94, 9.61], [-1.62, -4.77, 9.53], [1.62, -2.9, 10.56], [-1.63, -2.86, 10.72], [-1.67, -0.96, 11.73], [-3.31, -3.83, 11.65], [-1.66, -0.96, 13.64], [1.66, -2.88, 13.64], [-3.32, -3.84, 13.64], [-1.66, -2.88, 13.64], [-1.66, -0.96, 15.6], [-3.32, -3.84, 15.6], [1.66, -2.88, 16.65], [-1.66, -2.88, 16.65], [0.0, -1.92, 17.7], [-1.66, -4.79, 17.7], [0.0, -1.92, 19.66], [1.66, -2.88, 19.66], [-1.66, -4.79, 19.66], [-1.66, -2.88, 19.66], [0.02, -1.9, 21.58], [-1.68, -4.81, 21.65], [1.63, -2.9, 22.59], [-1.61, -2.85, 22.73], [-1.63, -0.94, 23.68], [-3.34, -3.85, 23.79], [-4.89, -2.82, 26.21], [-3.54, -3.94, 25.57], [-2.95, -1.71, 7.74], [-3.72, -0.23, 7.04], [1.62, -4.82, 9.61], [-3.28, -1.89, 9.53], [-0.04, -0.02, 10.56], [0.03, -5.73, 10.72], [-0.01, -3.84, 11.73], [-4.97, -0.95, 11.65], [0.0, -3.84, 13.64], [0.0, 0.0, 13.64], [-4.98, -0.96, 13.64], [-3.32, 0.0, 13.64], [0.0, -3.84, 15.6], [-4.98, -0.96, 15.6], [0.0, 0.0, 16.65], [-3.32, 0.0, 16.65], [1.66, -4.79, 17.7], [-3.32, -1.92, 17.7], [1.66, -4.79, 19.66], [0.0, 0.0, 19.66], [-3.32, -1.92, 19.66], [-3.32, 0.0, 19.66], [1.69, -4.78, 21.58], [-3.34, -1.93, 21.65], [-0.03, -0.02, 22.6], [0.05, -5.73, 22.72], [0.04, -3.82, 23.67], [-4.99, -0.97, 23.8], [-3.27, -5.72, 26.14], [-5.17, -1.08, 25.59], [-3.24, -4.36, 48.86], [-1.03, -0.53, 48.05], [-5.46, -0.53, 47.2], [-1.03, -0.53, 45.55], [-5.46, -0.53, 44.73], [-3.24, -4.37, 43.89], [-5.46, -0.53, 42.25], [-3.24, -4.37, 41.42], [-1.03, -0.53, 40.58], [-3.24, -4.37, 38.94], [-1.03, -0.53, 38.1], [-5.46, -0.53, 37.27], [-1.03, -0.53, 35.63], [-5.46, -0.53, 34.79], [-3.24, -4.37, 33.96], [-5.38, -0.57, 32.33], [-3.25, -4.4, 31.5], [-1.04, -0.49, 30.86], [-3.11, -4.59, 28.87], [-1.28, -0.71, 27.55], [-3.86, -0.26, 26.57], [-3.24, -0.53, 48.86], [-4.35, -2.45, 48.05], [-2.14, -2.45, 47.2], [-4.35, -2.45, 45.55], [-2.14, -2.45, 44.73], [-3.24, -0.53, 43.89], [-2.13, -2.45, 42.25], [-3.24, -0.53, 41.42], [-4.35, -2.45, 40.58], [-3.24, -0.53, 38.94], [-4.35, -2.45, 38.1], [-2.14, -2.45, 37.27], [-4.35, -2.45, 35.63], [-2.14, -2.45, 34.79], [-3.24, -0.53, 33.96], [-2.18, -2.52, 32.3], [-3.2, -0.53, 31.52], [-4.38, -2.46, 30.62], [-2.58, -1.59, 28.93], [-4.47, -2.64, 28.36], [-2.1, -3.15, 26.44], [0.08, -2.44, 48.86], [-1.03, -4.37, 48.05], [1.18, -4.37, 47.2], [-1.03, -4.37, 45.55], [1.18, -4.37, 44.73], [0.08, -2.45, 43.89], [1.19, -4.37, 42.25], [0.08, -2.45, 41.42], [-1.03, -4.37, 40.58], [0.08, -2.45, 38.94], [-1.03, -4.37, 38.1], [1.18, -4.37, 37.27], [-1.03, -4.37, 35.63], [1.18, -4.37, 34.79], [0.08, -2.45, 33.96], [1.16, -4.28, 32.35], [0.04, -2.43, 31.48], [-1.01, -4.42, 30.7], [0.0, -2.2, 28.96], [-1.09, -4.27, 28.29], [0.95, -4.68, 28.63]], "largest_force_eV_per_A": 0.045}, "notes_on_the_results": {"warnings": ["InGaO₃'s bare levels, and so the dipole, are those of its partly filled plane, and may be far from a real surface's. So may the line-up, where the crystals hardly bond.", "The joined cell has rearranged, moving an atom of F in HgF₂ by 1.8 Å, and another search could end elsewhere."]}, "run_times": ["structure search with the learned potential PET-MAD and D3 (123 atoms): 505 s on 16 vCPUs (AMD EPYC).", "r²SCAN+rVV10 potentials and edges of a bulk crystal in our DFT code, 2 runs (3 to 10 atoms): 5 to 6 s each on 16 vCPUs (AMD EPYC).", "HSE06 band edges of a bulk crystal in our DFT code, 2 runs (3 to 10 atoms): 7 to 8 s each on 16 vCPUs (AMD EPYC).", "r²SCAN+rVV10 relaxation of a slab in our DFT code, 3 runs (60 to 123 atoms): 64 to 551 s each on 16 vCPUs (AMD EPYC, Intel Xeon).", "r²SCAN+rVV10 single point of a slab in our DFT code, 3 runs (60 to 123 atoms): 19 to 173 s each on 16 vCPUs (AMD EPYC, Intel Xeon)."]}